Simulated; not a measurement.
{"formula": "SrNi5Sn3", "space_group": "Cmcm", "property": "orbital make-up of the electronic states", "method": {"name": "r²SCAN, with Löwdin's projections of the states", "program": "our DFT code", "known_error": "In our tests on 61 crystals, our DFT code and VASP agreed within 0.05 eV on a centre and 1 point on a share nine times in ten, but another choice of orbitals often changes a share by 10 to 60% of itself, and typically moves a centre by 0.1 eV, or by 0.3 for an early metal's d and 0.7 for a metal's p."}, "notes": ["Our DFT code projects the states on free atoms' orbitals, made orthogonal by Löwdin's method, and our own script averages over energy, so counts and shares are approximate.", "A shell's centre is the mean energy of the middle 80% of its filled states, over all its element's atoms, and its marks are the means around their 10% and 90% points. Its count includes its share of the bonds, so a formally empty shell has one too.", "Energies are from the Fermi level, and states are counted down to −12 eV, or −17 for Sn 5s and Sn 5p. A shell may have gaps between its marks, so its centre is a mean and needn't be a level. Weight in a distant band can pull a mark far out, and the centre too.", "Densities of states are of both spins, and are converged to about 5%, except beside narrow peaks and in dips. Those at the Fermi level are averaged over about 0.1 eV, so beside a steep edge they take in its tail.", "The rest of the states lies in shells that aren't named, such as most elements' outer s, or in no orbital, as between the atoms. Most metals' empty p shells aren't projected on, so their neighbours' counts and shares take in part of that weight.", "The empty d shell of Sr is projected on for the shares, and not for the counts.", "The d shell of Sr is wide enough to take in part of the neighbours' states, so its weight at the Fermi level can be too high.", "These states are calculated without spin–orbit coupling, which would split Sn 5p."], "structure": {"cell": {"a": 4.055, "b": 12.811, "c": 12.384}, "sites": [["Sr", "4c", 0, 0.1984, 0.25], ["Ni", "4a", 0, 0, 0], ["Ni", "8f", 0, 0.1785, 0.573], ["Ni", "8f", 0, 0.4555, 0.1389], ["Sn", "4c", 0, 0.9213, 0.25], ["Sn", "8f", 0, 0.3702, 0.5437]], "relaxed_in": "r²SCAN", "starting_structure": "a guess, made by putting other elements into a known structure and scaling its cell"}, "values": {"filled_shells": {"Ni 3d": {"electrons_per_atom": 9.0, "centre_eV": -1.74, "lower_mark_eV": -3.1, "upper_mark_eV": -0.8}, "Sn 5s": {"electrons_per_atom": 1.5, "centre_eV": -7.96, "lower_mark_eV": -9.6, "upper_mark_eV": -3.7}, "Sn 5p": {"electrons_per_atom": 3.2, "centre_eV": -3.21, "lower_mark_eV": -5.5, "upper_mark_eV": -0.8}}, "states_at_the_fermi_level_per_eV_per_atom": 0.56, "mean_states_per_eV_per_atom_in_ranges_from_the_fermi_level": {"−1.5 to 0 eV": 1.62, "−0.3 to 0 eV": 0.6, "0 to 0.3 eV": 0.55, "0 to 1.5 eV": 0.43}, "shares_at_the_fermi_level_percent": {"Ni 3d": 59, "Sn 5p": 25, "Sr 4d": 6, "Sn 5s": 3, "the rest": 7}, "states_at_the_fermi_level_per_eV_per_atom_of_its_element": {"Sr 4d": 0.32, "Ni 3d": 0.6, "Sn 5s": 0.043, "Sn 5p": 0.42}}, "ground_state": {"method": "r²SCAN", "program": "our DFT code", "energy_above_hull_meV_per_atom": 70, "magnetic_order": "none"}, "notes_on_the_results": {"notes": ["Within 1.5 eV of the Fermi level the density of states, per eV and atom and averaged over about 0.1 eV, is highest (2.96) at −1.15 eV. It stays above half of that from −2.53 to −0.73 eV, which reaches beyond those 1.5 eV. Within 1.5 eV of the Fermi level it is lowest (0.33) at +1.05 eV."]}, "run_times": {"this_property": ["Our DFT code, r²SCAN single point with density of states, 2 runs (18 atoms, 243 k-points, 1,734-point k-mesh for the density of states): 2.8 to 3.5 min each on 16 vCPUs (Intel Xeon).", "Of these, the runs added for the analysis of the shells (methods run: r²SCAN) used 45 vCPU-minutes.", "Of these, the runs added for the analysis of the Fermi level (methods run: r²SCAN) used 55 vCPU-minutes.", "A calculation may also rest on runs that weren't added for it."]}}